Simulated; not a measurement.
{"series": "Pairs of Li on a site of Ga with a defect on a site of Ga in wurtzite GaN, at the charge -3", "what_changes": "the partner", "about": "These values are gathered from the members' own records, and the series may have further members that aren't given here. A pair of members is compared in the methods that have both. The methods disagree on it if two put it in opposite orders, each by more than any stated margin, and it's otherwise too close to tell if one is within that margin. Signs are counted likewise. A percentage is null where the mean size is within the margin. Agreement between methods doesn't show that they're right.", "quantities": [{"quantity": "the relaxation volume with the Fermi level tied to the valence band's edge, in Å³", "methods_and_checks": ["Plane-wave PAW DFT, from supercells' stresses, with each method on its own lattice. Against measurements, and as a share of their mean size, HSE06 missed the volumes of 12 dopants in Si, Ge, GaAs and diamond by 20% on average, the pressure shifts of 16 levels in Si, Ge, GaAs and InP by 19%, and the traceless dipoles of 6 defects in Si and diamond by 26%, with every clear sign right. Most of those levels' shifts are largely the band's own. No other host was checked, and so no oxide or nitride."], "members": [{"member": "Mg on a site of Ga", "note": "In the search this pair lay above its separated parts at every Fermi level, so it isn't bound, and would last only while they can't move.", "HSE06": 6.2, "DD-r²SCAN": 6.0, "r²SCAN": 5.4}, {"member": "Zn on a site of Ga", "note": "In the search this pair lay above its separated parts at every Fermi level, so it isn't bound, and would last only while they can't move.", "HSE06": 5.2, "DD-r²SCAN": 4.9, "r²SCAN": 4.1}], "agreement": {"margin": 0.7, "all methods": {"on_each_member's_sign": {"agree": 2, "disagree": 0}, "on_each_pair's_order": {"agree": 1, "disagree": 0}}, "DD-r²SCAN against HSE06": {"on_each_member's_sign": {"agree": 2, "disagree": 0}, "on_each_pair's_order": {"agree": 1, "disagree": 0}, "mean_difference": -0.25, "mean_absolute_difference_as_percent_of_the_mean_size": 4.4, "mean_absolute_difference_in_changes_between_members_as_percent_of_their_mean_size": 10.0}, "r²SCAN against HSE06": {"on_each_member's_sign": {"agree": 2, "disagree": 0}, "on_each_pair's_order": {"agree": 1, "disagree": 0}, "mean_difference": -0.95, "mean_absolute_difference_as_percent_of_the_mean_size": 16.7, "mean_absolute_difference_in_changes_between_members_as_percent_of_their_mean_size": 30.0}}}]}